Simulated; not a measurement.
{"series": "The wires of Ag (fcc) along [110]", "what_changes": "the diameter, and with it the cross-section's shape and any surplus element", "about": "These values are gathered from the members' own records, and the series may have further members that aren't given here. A pair of members is compared in the methods that have both. The methods disagree on it if two put it in opposite orders, each by more than any stated margin, and it's otherwise too close to tell if one is within that margin. Signs are counted likewise. A percentage is null where the mean size is within the margin. Agreement between methods doesn't show that they're right.", "quantities": [{"quantity": "the ballistic conductance per area along [110], in 1/(fΩ m²)", "methods_and_checks": [{"for": ["0.48 nm, of Ag3", "0.55 nm, of Ag4", "0.78 nm, of Ag8", "1.03 nm, of Ag14", "1.32 nm, of Ag23", "1.51 nm, of Ag30"], "about": "Plane-wave DFT in VASP, for perfect, free-standing cuts through the crystal, relaxed in r²SCAN in their shortest repeat, and scaled to each other method's lattice. PBEsol+SOC has spin–orbit coupling. Sizes are nominal. The ballistic conductance counts the open channels at 300 K, and isn't a resistivity. It hasn't been checked against measurements."}, {"for": ["2.04 nm, of Ag55", "2.29 nm, of Ag69"], "about": "Plane-wave DFT in VASP, for perfect, free-standing cuts through the crystal, relaxed in r²SCAN in their shortest repeat, and scaled to each other method's lattice. Sizes are nominal. The ballistic conductance counts the open channels at 300 K, and isn't a resistivity. It hasn't been checked against measurements."}], "members": [{"member": "0.48 nm, of Ag3", "note": "In r²SCAN two starts ended in different states of the spins. ", "r²SCAN": 1.3, "PBEsol": 1.33, "RPBE": 1.24, "PBEsol+SOC": 1.33}, {"member": "0.55 nm, of Ag4", "r²SCAN": 0.976, "PBEsol": 1.0, "RPBE": 0.928, "PBEsol+SOC": 1.0}, {"member": "0.78 nm, of Ag8", "r²SCAN": 0.973, "PBEsol": 0.998, "RPBE": 0.913, "PBEsol+SOC": 0.998}, {"member": "1.03 nm, of Ag14", "r²SCAN": 0.928, "PBEsol": 0.951, "RPBE": 0.883, "PBEsol+SOC": 0.95}, {"member": "1.32 nm, of Ag23", "r²SCAN": 0.876, "PBEsol": 0.932, "RPBE": 0.899, "PBEsol+SOC": 0.928}, {"member": "1.51 nm, of Ag30", "r²SCAN": 0.97, "PBEsol": 0.967, "RPBE": 0.92, "PBEsol+SOC": 0.966}, {"member": "2.04 nm, of Ag55", "r²SCAN": 0.894, "PBEsol": 0.877, "RPBE": 0.841}, {"member": "2.29 nm, of Ag69", "r²SCAN": 0.847, "PBEsol": 0.896, "RPBE": 0.856}], "agreement": {"margin": 0.03, "all methods": {"on_each_member's_sign": {"agree": 8, "disagree": 0}, "on_each_pair's_order": {"agree": 15, "disagree": 0, "too_close_to_tell": 13}}, "PBEsol against r²SCAN": {"on_each_member's_sign": {"agree": 8, "disagree": 0}, "on_each_pair's_order": {"agree": 20, "disagree": 0, "too_close_to_tell": 8}, "mean_difference": 0.0234, "mean_absolute_difference_as_percent_of_the_mean_size": 2.9, "mean_absolute_difference_in_changes_between_members_as_percent_of_their_mean_size": 20.1}, "RPBE against r²SCAN": {"on_each_member's_sign": {"agree": 8, "disagree": 0}, "on_each_pair's_order": {"agree": 16, "disagree": 0, "too_close_to_tell": 12}, "mean_difference": -0.0355, "mean_absolute_difference_as_percent_of_the_mean_size": 4.5, "mean_absolute_difference_in_changes_between_members_as_percent_of_their_mean_size": 24.1}, "PBEsol+SOC against r²SCAN": {"on_each_member's_sign": {"agree": 6, "disagree": 0}, "on_each_pair's_order": {"agree": 10, "disagree": 0, "too_close_to_tell": 5}, "mean_difference": 0.0248, "mean_absolute_difference_as_percent_of_the_mean_size": 2.6, "mean_absolute_difference_in_changes_between_members_as_percent_of_their_mean_size": 13.5}}}, {"quantity": "the excess energy over the bulk and any surplus element, for the nominal surface, in J/m²", "methods_and_checks": [{"for": ["0.48 nm, of Ag3", "0.55 nm, of Ag4", "0.78 nm, of Ag8", "1.03 nm, of Ag14", "1.32 nm, of Ag23", "1.51 nm, of Ag30"], "about": "Plane-wave DFT in VASP, for perfect, free-standing cuts through the crystal, relaxed in r²SCAN in their shortest repeat, and scaled to each other method's lattice. PBEsol+SOC has spin–orbit coupling. Sizes are nominal. The ballistic conductance counts the open channels at 300 K, and isn't a resistivity. It hasn't been checked against measurements."}, {"for": ["2.04 nm, of Ag55", "2.29 nm, of Ag69"], "about": "Plane-wave DFT in VASP, for perfect, free-standing cuts through the crystal, relaxed in r²SCAN in their shortest repeat, and scaled to each other method's lattice. Sizes are nominal. The ballistic conductance counts the open channels at 300 K, and isn't a resistivity. It hasn't been checked against measurements."}], "members": [{"member": "0.48 nm, of Ag3", "note": "In r²SCAN two starts ended in different states of the spins. ", "r²SCAN": 1.21, "PBEsol": 1.31, "RPBE": 0.75}, {"member": "0.55 nm, of Ag4", "r²SCAN": 1.07, "PBEsol": 1.16, "RPBE": 0.63}, {"member": "0.78 nm, of Ag8", "r²SCAN": 1.06, "PBEsol": 1.16, "RPBE": 0.64}, {"member": "1.03 nm, of Ag14", "r²SCAN": 1.05, "PBEsol": 1.15, "RPBE": 0.64}, {"member": "1.32 nm, of Ag23", "r²SCAN": 1.03, "PBEsol": 1.13, "RPBE": 0.62}, {"member": "1.51 nm, of Ag30", "r²SCAN": 1.03, "PBEsol": 1.12, "RPBE": 0.62}, {"member": "2.04 nm, of Ag55", "r²SCAN": 1.01, "PBEsol": 1.11, "RPBE": 0.61}, {"member": "2.29 nm, of Ag69", "r²SCAN": 1.01, "PBEsol": 1.11, "RPBE": 0.61}], "agreement": {"margin": 0.03, "all methods": {"on_each_member's_sign": {"agree": 8, "disagree": 0}, "on_each_pair's_order": {"agree": 7, "disagree": 0, "too_close_to_tell": 21}}, "PBEsol against r²SCAN": {"on_each_member's_sign": {"agree": 8, "disagree": 0}, "on_each_pair's_order": {"agree": 14, "disagree": 0, "too_close_to_tell": 14}, "mean_difference": 0.0975, "mean_absolute_difference_as_percent_of_the_mean_size": 9.2, "mean_absolute_difference_in_changes_between_members_as_percent_of_their_mean_size": 6.6}, "RPBE against r²SCAN": {"on_each_member's_sign": {"agree": 8, "disagree": 0}, "on_each_pair's_order": {"agree": 7, "disagree": 0, "too_close_to_tell": 21}, "mean_difference": -0.419, "mean_absolute_difference_as_percent_of_the_mean_size": 39.6, "mean_absolute_difference_in_changes_between_members_as_percent_of_their_mean_size": 35.9}}}]}